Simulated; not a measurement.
{"formula": "Ca2Y3Sn4", "space_group": "P2_1/c", "property": "Bader charges", "method": {"name": "r²SCAN, with Bader's analysis of the density", "program": "our DFT code", "known_error": "In our tests on over 100 crystals, our DFT code's and VASP's mean charges of an element differed by 0.01 e in the median, and by about 0.3 e at most, in perchlorates, where our DFT code's match a calculation with all the electrons."}, "notes": ["A Bader charge is not an oxidation state: in a salt it's usually smaller, and in an alloy it also counts how the atoms share the space.", "Our own script averages the atoms' charges, and gives any maximum of the density on a bond between two like atoms of a non-metal or metalloid to those atoms.", "Electrons between the atoms, as in an electride, count as an atom's unless the density has a maximum there.", "The values leave out spin–orbit coupling."], "caution": "The crystal's structure or ground state is in some doubt; see the notes after the results.", "structure": {"cell": {"a": 8.292, "b": 8.428, "c": 7.941, "beta": 107.17}, "sites": [["Ca", "4e", 0.3082, 0.1834, 0.4324], ["Y", "2a", 0, 0, 0], ["Y", "4e", 0.2547, 0.6692, 0.2473], ["Sn", "4e", 0.0061, 0.1292, 0.633], ["Sn", "4e", 0.4145, 0.534, 0.6392]], "relaxed_in": "r²SCAN", "starting_structure": "a guess, made by putting other elements into another crystal's structure, and relaxing or resizing it with learned potentials"}, "values": {"mean_charges_e": {"Ca": 1.38, "Y": 1.54, "Sn": -1.85}, "mean_basin_volumes_Å3": {"Ca": 16.4, "Y": 18.4, "Sn": 44.3}}, "ground_state": {"method": "r²SCAN", "program": "our DFT code", "energy_above_hull_meV_per_atom": 0, "magnetic_order": "ferromagnetic", "kind_of_order_is_decided_in_this_method": false}, "notes_on_the_results": {"notes": ["The remaining notes are on the crystal's structure and ground state.", "The magnetic order is undecided, since the lowest states are too close to rank with confidence. DFT often gives a metal weak moments that the real one lacks, so this one's may not be real."]}, "run_times": {"this_property": ["Our DFT code, r²SCAN single point with Bader charges (18 atoms, 180 k-points, spin-polarised): 2.0 min on 16 vCPUs (AMD EPYC)."]}}